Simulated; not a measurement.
{"property": "segregation of a dopant, solute or vacancy to a planar fault", "host": "Si", "host_structure": "diamond-cubic", "fault": "coherent twin boundary on (1 1 1)", "guest": "interstitial Au, at a charge of +1", "series": ["Interstitials at the coherent twin boundary on (1 1 1) in diamond-cubic Si"], "definition": "A segregation energy is that of the cell with the guest at a site, less that with it at the reference, 9.4 Å from the fault's middle. A negative one means that the fault binds the guest. The cell has a uniform background of opposite charge, and no free carriers. The record is for this charge alone, which needn't be the stable one.", "method": "r²SCAN in VASP 6.6.1, with plane waves and PAW, in a fixed periodic cell of 288 sites, in which the faults lie 19 Å apart and the guest 13.3 Å from its images. The learned potential PET-MAD, which knows no charge, relaxed 18 starts, in the empty spheres and bonds near the fault and far from it. r²SCAN relaxed every atom from 16 starts, among them the potential's lowest forms, shaken and without symmetry. It took the PAW files Si and Au, and our own optimiser moved the atoms. Any Bader charges are critic2's, on VASP's grid, and any moments are within the PAW spheres. The plane waves had a cutoff of 350 eV, with Gaussian smearing of 0.01 eV, and energies are taken to zero width. The k-mesh was 2×2×1, shifted off Γ. Each final structure was run with and without spin, unless it had closed shells and a gap of over 0.4 eV, and the lower state kept. HSE06 and PBEsol repeated the main sites as single points on r²SCAN's structures, at 350 and 350 eV. The structures were scaled by 0.999 for PBEsol, which brings the pure host to that functional's own volume. HSE06 began from r²SCAN's spin, at the one k-point (¼, ¼, ¼) and with a coarser grid for the orbitals, and its energies add r²SCAN's change from those to its own mesh and grid. There is no spin–orbit coupling, and no vibration or temperature. Neighbours are listed out to 2.87 Å, or to 1.22 times the nearest one's distance if that is more. The clean fault's and the perfect crystal's values are from smaller cells, with their own meshes and cutoffs. VASP's warning BRMIX is harmless where it comes from starting a charged cell with neutral atoms' densities.", "known_errors": "No segregation energy has been checked against a measurement. Wider or longer cells moved ten guests' energies by 0.003 eV (3%) on average, and at most by 0.019. A search with about three times the starts, and harder shakes, changed one of 32 cases drawn at random by over 0.01 eV: an interstitial H, by 0.08. None of those guests had a lone pair. Any checks and tests that are quoted were made in another program, our DFT code, on like cells. On 33 cases in semiconductors, the two programs' segregation energies differed on average by 0.005 eV (2%) in r²SCAN and 0.004 (2%) in HSE06, and at most by 0.04 of 1.5 eV.", "segregation_energy_on_the_lowest_site_found_in_the_fault's_own_layers_eV": {"r2SCAN": -0.147, "HSE06": -0.119, "PBEsol": -0.129}, "agreement": "The methods agree on the sign. They span 0.028, or 21% of their mean size.", "sites": [{"height_ang": 0.0, "segregation_energy_eV": {"r2SCAN": -0.033}, "r2SCAN": {"neighbours_ang": "2 Si at 2.436, 4 Si at 2.444", "bader_charge_e": -1.0, "gap_on_a_mesh_that_misses_the_band_edges_eV": 0.7}}, {"height_ang": -0.01, "segregation_energy_eV": {"r2SCAN": 0.073}, "r2SCAN": {"neighbours_ang": "4 Si at 2.590, 2 Si at 2.593, 3 Si at 3.030, 3 Si at 3.038", "bader_charge_e": -0.4, "gap_on_a_mesh_that_misses_the_band_edges_eV": 0.22}}, {"height_ang": 1.42, "segregation_energy_eV": {"r2SCAN": -0.147, "HSE06": -0.119, "PBEsol": -0.129}, "r2SCAN": {"neighbours_ang": "3 Si at 2.431, 3 Si at 2.463", "bader_charge_e": -1.0, "gap_on_a_mesh_that_misses_the_band_edges_eV": 0.66}}, {"height_ang": 2.85, "segregation_energy_eV": {"r2SCAN": 0.144}, "r2SCAN": {"neighbours_ang": "1 Si at 2.452, 1 Si at 2.505, 2 Si at 2.518, 1 Si at 2.713, 2 Si at 2.736, 2 Si at 2.835, 1 Si at 2.855", "bader_charge_e": -0.5, "gap_on_a_mesh_that_misses_the_band_edges_eV": 0.55}}, {"height_ang": -3.14, "segregation_energy_eV": {"r2SCAN": -0.029}, "r2SCAN": {"neighbours_ang": "2 Si at 2.444, 4 Si at 2.450", "bader_charge_e": -1.0, "gap_on_a_mesh_that_misses_the_band_edges_eV": 0.77}}, {"height_ang": -3.6, "segregation_energy_eV": {"r2SCAN": 0.149}, "r2SCAN": {"neighbours_ang": "2 Si at 2.486, 1 Si at 2.492, 1 Si at 2.530, 1 Si at 2.742, 2 Si at 2.755, 2 Si at 2.807, 1 Si at 2.819", "bader_charge_e": -0.5, "gap_on_a_mesh_that_misses_the_band_edges_eV": 0.53}}, {"height_ang": -4.65, "segregation_energy_eV": {"r2SCAN": 0.019}, "r2SCAN": {"neighbours_ang": "3 Si at 2.438, 3 Si at 2.451", "bader_charge_e": -1.0, "gap_on_a_mesh_that_misses_the_band_edges_eV": 0.73}}, {"height_ang": -7.87, "segregation_energy_eV": {"r2SCAN": 0.027}, "r2SCAN": {"neighbours_ang": "6 Si at 2.444", "bader_charge_e": -1.0, "gap_on_a_mesh_that_misses_the_band_edges_eV": 0.75}}, {"height_ang": 9.08, "segregation_energy_eV": {"r2SCAN": 0.174}, "r2SCAN": {"neighbours_ang": "1 Si at 2.481, 3 Si at 2.503, 3 Si at 2.760, 3 Si at 2.803", "bader_charge_e": -0.5, "gap_on_a_mesh_that_misses_the_band_edges_eV": 0.52}}, {"height_ang": 9.43, "role": "the reference", "stands_at_eV": 0.0, "r2SCAN": {"neighbours_ang": "5 Si at 2.447, 1 Si at 2.451", "bader_charge_e": -0.9, "gap_on_a_mesh_that_misses_the_band_edges_eV": 0.78}}], "clean_fault_r2SCAN": {"energy_mJ_per_m2": 19.0, "expansion_along_the_normal_ang": 0.017, "volume_for_each_site_ang3": 20.14}, "perfect_crystal_r2SCAN": {"space_group": "Fd-3m (227)", "unstrained_cell_to_which_the_indices_refer": {"a_ang": 5.44, "b_ang": 5.44, "c_ang": 5.44, "alpha": 90.0, "beta": 90.0, "gamma": 90.0}, "bulk_modulus_at_fixed_shape_and_sites_GPa": 98, "unstrained_gap_on_its_own_denser_mesh_eV": 0.78}, "structures_r2SCAN": {"about": "The atoms are those nearest the guest, in Å from it, with z along the fault's normal.", "cell_ang": [[11.54, -6.663, 0.0], [0.0, 13.325, 0.0], [0.0, 0.0, 37.723]], "at_a_height_of_1.42_ang": ["Au 0.000 0.000 0.000", "Si -2.090 -1.210 -0.270", "Si -0.005 2.416 -0.269", "Si 2.090 -1.211 -0.269", "Si 2.069 1.194 0.593", "Si 0.000 -2.392 0.592", "Si -2.070 1.197 0.592", "Si -0.001 2.258 -2.635", "Si 1.956 -1.131 -2.635", "Si -1.957 -1.131 -2.636", "Si -0.001 -0.001 3.675", "Si 1.945 1.122 2.940", "Si -0.001 -2.249 2.939", "Si -1.947 1.123 2.939", "Si 1.922 1.109 -3.392", "Si -1.923 1.109 -3.392", "Si 0.000 -2.221 -3.393"], "at_the_reference": ["Au 0.000 0.000 0.000", "Si 1.047 1.803 -1.277", "Si 1.036 1.810 1.278", "Si -1.039 -1.811 -1.276", "Si -1.051 -1.803 1.278", "Si 1.041 -0.604 -2.133", "Si -1.045 0.601 2.134", "Si 2.844 -1.644 1.168", "Si -2.849 1.642 -1.166", "Si 2.907 0.576 1.996", "Si -0.958 2.806 -1.995", "Si 2.914 -1.685 -1.203", "Si 0.953 -2.808 1.996", "Si -2.911 -0.578 -1.994", "Si -2.918 1.683 1.205"]}, "run_times": ["r²SCAN relaxation of the perfect crystal, in VASP (2 atoms): 40 s on 16 vCPUs (AMD EPYC).", "r²SCAN relaxation of a fault, with single points of it and of the perfect crystal, in VASP (24 atoms): 175 s on 32 vCPUs (Intel Xeon).", "a search of a guest's sites and forms on the learned potential PET-MAD (288 atoms): 214 s on 16 vCPUs (AMD EPYC).", "r²SCAN runs of the wide cell without a guest, in VASP, 2 runs (288 atoms): 947 to 2,987 s each on 32 vCPUs (AMD EPYC).", "r²SCAN relaxation and single point of a guest at one site, in VASP, 16 runs (289 atoms): 3,576 to 10,389 s each on 32 vCPUs (AMD EPYC, Intel Xeon).", "HSE06 single points on r²SCAN's structures, in VASP, 2 runs (289 atoms): 3,661 to 4,116 s each on 32 vCPUs (AMD EPYC).", "PBEsol search for the perfect crystal's volume, in VASP (2 atoms): 10 s on 16 vCPUs (Intel Xeon).", "PBEsol single points on r²SCAN's structures, in VASP, 2 runs (289 atoms): 614 to 641 s each on 32 vCPUs (AMD EPYC, Intel Xeon)."]}